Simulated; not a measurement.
{"series": "The size of Ge on a site of Zn in crystals with a gap, at the charge +1", "what_changes": "the host", "about": "These values are gathered from the members' own records, and the series may have further members that aren't given here. A pair of members is compared in the methods that have both. The methods disagree on it if two put it in opposite orders, each by more than any stated margin, and it's otherwise too close to tell if one is within that margin. Signs are counted likewise. A percentage is null where the mean size is within the margin. Agreement between methods doesn't show that they're right.", "quantities": [{"quantity": "the relaxation volume with the Fermi level tied to the conduction band's edge, in Å³", "methods_and_checks": ["Plane-wave PAW DFT, from supercells' stresses, with each method on its own lattice. Against measurements, and as a share of their mean size, HSE06 missed the volumes of 12 dopants in Si, Ge, GaAs and diamond by 20% on average, the pressure shifts of 16 levels in Si, Ge, GaAs and InP by 19%, and the traceless dipoles of 6 defects in Si and diamond by 26%, with every clear sign right. Most of those levels' shifts are largely the band's own. No other host was checked, and so no oxide or nitride."], "members": [{"member": "zinc-blende ZnS", "HSE06": 20.3, "DD-r²SCAN": 20.0, "r²SCAN": 20.2}, {"member": "zinc-blende ZnSe", "HSE06": 23.2, "DD-r²SCAN": 22.9, "r²SCAN": 22.9}, {"member": "zinc-blende ZnTe", "HSE06": 31.6, "DD-r²SCAN": 31.3, "r²SCAN": 31.2}], "agreement": {"margin": 0.7, "all methods": {"on_each_member's_sign": {"agree": 3, "disagree": 0}, "on_each_pair's_order": {"agree": 3, "disagree": 0}}, "DD-r²SCAN against HSE06": {"on_each_member's_sign": {"agree": 3, "disagree": 0}, "on_each_pair's_order": {"agree": 3, "disagree": 0}, "mean_difference": -0.3, "mean_absolute_difference_as_percent_of_the_mean_size": 1.2, "mean_absolute_difference_in_changes_between_members_as_percent_of_their_mean_size": 0.0}, "r²SCAN against HSE06": {"on_each_member's_sign": {"agree": 3, "disagree": 0}, "on_each_pair's_order": {"agree": 3, "disagree": 0}, "mean_difference": -0.267, "mean_absolute_difference_as_percent_of_the_mean_size": 1.1, "mean_absolute_difference_in_changes_between_members_as_percent_of_their_mean_size": 2.7}}}]}